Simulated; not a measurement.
{"material": "Fm-3m GeTe(100) on 6H SiC(10-10)", "family": "junctions of semiconductors and insulators", "design": {"substrate": "SiC 6H", "film": "GeTe Fm-3m", "fit": 1}, "method": "One abrupt interface between two stoichiometric slabs in vacuum, at 0 K, with the film strained to the substrate. Indices are on the axes of each space group's standard setting. Each crystal was relaxed beforehand in r²SCAN+rVV10 in VASP. The learned potential PET-MAD ranked its faces and endings, and with D3 chose the arrangement, and but for magnetic metals and some other magnets set the film's thinning and inner displacements and each slab's far face, which DFT holds as they are. r²SCAN+rVV10 in our DFT code (PAW, 480 eV, dipole correction) relaxed up to 6 Å on each side of the interface, and the same atoms of each slab alone, for up to three pairs of endings. The values are those of the pair with the highest work of separation less the cost of its two cuts, which is the potential's less what the bare slabs gain in DFT. Band edges are those of the unstrained bulk crystals in HSE06, plus any spin–orbit shift from r²SCAN in VASP, lined up by the atoms' potentials in each slab's middle, and followed to the interface along any field there.", "check_against_measurements": {"summary": "The valence offsets were compared with published measurements on 103 pairs, whatever face was measured, and the conduction offsets on 40, many of them derived from measured gaps. They were 0.91 and 0.93 eV off (root mean square). Half of the valence offsets were within 0.38 eV, but 19 missed by over 1 eV, and the worst by 3.9 eV. Sorted afterwards, those with a face that is said to be made neutral by a partly filled plane, or with a warning of a field, did no better than predicting no change, and those with a gap of over 6 eV were about 1.2 eV off. The work and the dipole are unchecked. About a fifth of the library was added after this comparison: most of its magnets, ordered alloys and semimetals, every crystal of over 24 atoms, and those with Pr, Nd or a noble gas.", "properties": {"valence offset": {"bar": "missed, with a mean error in a change of 0.92 eV, against a bar of 0.35 and 1.76 for predicting no change", "least_change_taken_as_resolved": "0.95 eV"}, "conduction offset": {"bar": "missed, with a mean error in a change of 0.70 eV, against a bar of 0.35 and 1.42 for predicting no change", "least_change_taken_as_resolved": "0.95 eV"}}}, "known_limit": "Our DFT code often warns that a k-mesh, which is shifted off Γ, lacks the crystal's symmetry. For 107 bulk crystals with that warning, the HSE06 gaps were within 0.1 eV of VASP's. Its effect on the slabs is untested.", "warnings": ["Spin–orbit coupling may close or invert GeTe's gap, which these edges don't allow for, so they may be out by a few tenths of an eV.", "Nothing tests how far the two crystals would react in time, or whether this interface could be grown. Other faces, endings or oxygen contents can give very different values."], "caution": "Some of these results are doubtful; see the notes after them.", "substrate": {"formula": "SiC", "space_group": "P6_3mc (6H)", "lattice_lengths_A": [3.074, 3.074, 15.086], "face": "(10-10)", "cells_in_the_ending": 1, "outer_planes_before_relaxing": "SiC, Si₂C₂ at 0.9 Å, Si₂C₂ at 1.8 Å, Si₂C₂ at 2.7 Å (the cut goes through a plane of Si₂C₂, and leaves it partly filled, with SiC)", "on_the_relaxed_bare_face": "each element's outermost atom lies at a depth of 0.0 Å for C and 0.0 Å for Si", "hse06_gap_eV": 2.91, "r2scan_rvv10_gap_without_spin_orbit_coupling_eV": 2.36, "spin_orbit_coupling_included": false, "bare_ionisation_energy_eV": 6.38, "bare_electron_affinity_eV": 3.46}, "film": {"formula": "GeTe", "space_group": "Fm-3m", "lattice_lengths_A": [5.945, 5.945, 5.945], "face": "(100)", "cells_in_the_ending": 1, "outer_planes_before_relaxing": "GeTe, GeTe at 3.0 Å", "on_the_relaxed_bare_face": "each element's outermost atom lies at a depth of 0.0 Å for Te and 0.2 Å for Ge", "note": "The lattice lengths are the unstrained crystal's, and the bare levels the strained film's.", "hse06_gap_eV": 0.28, "r2scan_rvv10_gap_without_spin_orbit_coupling_eV": 0.12, "spin_orbit_coupling_included": true, "bare_ionisation_energy_eV": 4.38, "bare_electron_affinity_eV": 4.1}, "fit": "5 cells of GeTe(100) on 2 of SiC(10-10), with [001] along [1-210], in 92.8 Å² and 248 atoms; the film is strained by +3.4% and +1.5% in the plane and +0.0% along its normal", "values": {"valence_offset_eV": 2.01, "conduction_offset_eV": -0.62, "shortest_distance_across_A": 2.05, "alignment": "straddling (type I), with the lower conduction edge in GeTe and the higher valence edge in GeTe"}, "standard_errors": {}, "definitions": {"valence_offset_eV": "The film's valence edge less the substrate's.", "conduction_offset_eV": "The film's conduction edge less the substrate's.", "shortest_distance_across_A": "The shortest distance between an atom of the substrate and one of the film."}, "search": ["the learned potential PET-MAD, with D3's dispersion, relaxed 30 placings of 3 pairs of endings, and has a work of separation of 2.42 J/m² for this one", "SiC ends, before relaxing and in one cell of its face, in SiC, Si₂C₂ at 0.9 Å, Si₂C₂ at 1.8 Å, Si₂C₂ at 2.7 Å (the cut goes through a plane of Si₂C₂, and leaves it partly filled, with SiC)", "GeTe ends, before relaxing and in one cell of its face, in GeTe, GeTe at 3.0 Å"], "bonding": "shortest distance across 2.05 Å (Ge–C, the film's atom first); contacts within 1.17 times their covalent radii and 0.7 Å of both atoms' shortest: Ge–C 3.2 per nm² at 2.05–2.14 Å, Te–C 3.2 per nm² at 2.21–2.23 Å, Ge–Si 3.2 per nm² at 2.44–2.56 Å, Te–Si 3.2 per nm² at 2.64 Å", "structure": {"cell_A": [[-6.149, 0.0, 0.0], [-3.074, -15.086, 0.0], [0.0, 0.0, 56.0]], "symbols": "Si C Si Si C C Si Si C C Si Si C C Si Si C C Si Si C C Si Si C C Si Si C C Si Si C C Si Si C C Si Si C C Si Si C C Si Si C C Si Si C C Si Si C C Si Si C C Si Si C C Si Si C C Si Si C C Si Si C C Si Si C C Si C Si C Si Si C C Si Si C C Si Si C C Si Si C C Si Si C C Si Si C C Si Si C C Si Si C C Si Si C C Si Si C C Si Si C C Si Si C C Si Si C C Si Si C C Si Si C C Si Si C C Si Si C C Si Si C C Si Si C C Si Si C C Si C Ge Te Ge Te Ge Te Ge Te Ge Te Ge Te Ge Te Ge Te Ge Te Ge Te Ge Te Ge Te Ge Te Ge Te Ge Te Ge Te Ge Te Ge Te Ge Te Ge Te Ge Te Ge Te Ge Te Ge Te Ge Te Ge Te Ge Te Ge Te Ge Te Ge Te Ge Te Ge Te Ge Te Ge Te Ge Te Ge Te Ge Te Ge Te Ge Te Ge Te", "substrate_atoms": 168, "positions_from_the_learned_potential_A": [[-4.61, -14.98, 7.26], [-4.61, -13.27, 7.19], [-3.08, -2.6, 7.94], [-3.07, -12.53, 7.84], [-3.07, -0.74, 7.85], [-3.08, -10.74, 8.07], [-4.61, -9.98, 8.68], [-4.61, -5.05, 8.96], [-4.61, -8.18, 8.94], [-4.61, -3.19, 8.82], [-6.15, -15.06, 9.73], [-6.15, -7.59, 9.65], [-6.15, -5.67, 9.73], [-6.15, -13.21, 9.72], [-4.61, -2.52, 10.61], [-4.61, -12.55, 10.57], [-4.61, -0.65, 10.57], [-4.61, -10.68, 10.6], [-6.15, -10.06, 11.46], [-6.15, -5.04, 11.52], [-6.15, -8.16, 11.5], [-6.15, -3.15, 11.48], [-4.61, -15.07, 12.37], [-4.61, -7.57, 12.36], [-4.61, -5.65, 12.37], [-4.61, -13.19, 12.37], [-3.07, -2.51, 13.25], [-3.07, -12.57, 13.25], [-3.07, -0.63, 13.25], [-3.07, -10.68, 13.25], [-4.61, -10.05, 14.14], [-4.61, -5.02, 14.14], [-4.61, -8.17, 14.14], [-4.61, -3.14, 14.14], [-6.15, -15.08, 15.03], [-6.15, -7.54, 15.03], [-6.15, -5.65, 15.03], [-6.15, -13.19, 15.03], [-4.61, -2.51, 15.92], [-4.61, -12.57, 15.92], [-4.61, -0.63, 15.92], [-4.61, -10.68, 15.92], [-6.15, -10.05, 16.8], [-6.15, -5.02, 16.8], [-6.15, -8.17, 16.8], [-6.15, -3.14, 16.8], [-4.61, -15.08, 17.69], [-4.61, -7.54, 17.69], [-4.61, -5.65, 17.69], [-4.61, -13.19, 17.69], [-3.07, -2.51, 18.58], [-3.07, -12.57, 18.58], [-3.07, -0.63, 18.58], [-3.07, -10.68, 18.58], [-4.61, -10.05, 19.47], [-4.61, -5.02, 19.47], [-4.61, -8.17, 19.47], [-4.61, -3.14, 19.47], [-3.08, -0.01, 20.34], [-6.14, -7.54, 20.35], [-6.15, -5.64, 20.37], [-6.16, -13.2, 20.34], [-4.62, -2.52, 21.26], [-4.63, -12.57, 21.21], [-4.62, -0.64, 21.22], [-4.62, -10.69, 21.24], [-6.16, -10.08, 22.13], [-6.14, -5.01, 22.15], [-6.13, -8.19, 22.13], [-6.17, -3.12, 22.18], [-4.65, -15.08, 23.0], [-4.59, -7.56, 23.01], [-4.59, -5.67, 23.02], [-4.63, -13.2, 22.97], [-3.12, -2.46, 23.96], [-3.09, -12.62, 23.8], [-3.1, -0.58, 23.91], [-3.13, -10.75, 23.94], [-4.68, -10.1, 24.78], [-4.57, -5.01, 24.8], [-4.58, -8.23, 24.81], [-4.64, -3.13, 24.83], [-6.11, -7.54, 25.67], [-6.09, -5.66, 25.65], [-7.69, -14.98, 7.26], [-7.68, -13.27, 7.19], [-6.15, -2.6, 7.94], [-6.15, -12.53, 7.84], [-6.15, -0.74, 7.85], [-6.15, -10.74, 8.07], [-7.69, -9.98, 8.68], [-1.54, -5.05, 8.96], [-7.69, -8.18, 8.94], [-1.54, -3.19, 8.82], [-3.07, -15.06, 9.73], [-3.08, -7.59, 9.65], [-3.08, -5.67, 9.73], [-3.07, -13.21, 9.72], [-1.54, -2.52, 10.61], [-7.68, -12.55, 10.57], [-1.54, -0.65, 10.57], [-7.68, -10.68, 10.6], [-3.07, -10.06, 11.46], [-3.08, -5.04, 11.52], [-3.08, -8.16, 11.5], [-3.07, -3.15, 11.48], [-7.69, -15.07, 12.37], [-7.69, -7.57, 12.36], [-1.54, -5.65, 12.37], [-7.69, -13.19, 12.37], [-6.15, -2.51, 13.25], [-6.15, -12.57, 13.25], [-6.15, -0.63, 13.25], [-6.15, -10.68, 13.25], [-7.69, -10.05, 14.14], [-1.54, -5.02, 14.14], [-7.69, -8.17, 14.14], [-1.54, -3.14, 14.14], [-3.07, -15.08, 15.03], [-3.07, -7.54, 15.03], [-3.07, -5.65, 15.03], [-3.07, -13.19, 15.03], [-1.54, -2.51, 15.92], [-7.69, -12.57, 15.92], [-1.54, -0.63, 15.92], [-7.69, -10.68, 15.92], [-3.07, -10.05, 16.8], [-3.07, -5.02, 16.8], [-3.07, -8.17, 16.8], [-3.07, -3.14, 16.8], [-7.69, -15.08, 17.69], [-1.54, -7.54, 17.69], [-1.54, -5.65, 17.69], [-7.69, -13.19, 17.69], [-6.15, -2.51, 18.58], [-6.15, -12.57, 18.58], [-6.15, -0.63, 18.58], [-6.15, -10.68, 18.58], [-7.69, -10.05, 19.47], [-1.54, -5.02, 19.47], [-7.69, -8.17, 19.47], [-1.54, -3.14, 19.47], [-0.01, -0.01, 20.35], [-3.07, -7.54, 20.35], [-3.07, -5.65, 20.37], [-3.09, -13.2, 20.34], [-1.55, -2.52, 21.25], [-7.69, -12.57, 21.2], [-1.55, -0.64, 21.23], [-7.7, -10.69, 21.25], [-3.09, -10.07, 22.13], [-3.06, -5.02, 22.14], [-3.06, -8.19, 22.13], [-3.08, -3.13, 22.16], [-4.61, -0.0, 22.98], [-7.66, -7.55, 23.0], [-1.52, -5.65, 23.04], [-7.7, -13.2, 22.94], [-6.18, -2.48, 23.99], [-6.17, -12.65, 23.9], [-6.16, -0.59, 23.88], [-6.19, -10.75, 23.89], [-7.7, -10.13, 24.8], [-1.52, -5.03, 24.83], [-7.63, -8.22, 24.77], [-1.59, -3.15, 24.83], [-3.01, -7.58, 25.6], [-3.04, -5.71, 25.66], [-7.94, -10.19, 48.65], [-4.59, -10.38, 48.81], [-4.83, -10.21, 46.0], [-7.68, -10.38, 45.9], [-7.81, -10.28, 42.77], [-4.74, -10.28, 42.77], [-4.74, -10.28, 39.8], [-7.81, -10.28, 39.8], [-7.81, -10.28, 36.83], [-4.74, -10.28, 36.83], [-4.74, -10.28, 33.85], [-7.81, -10.28, 33.85], [-7.79, -10.56, 31.05], [-5.02, -10.29, 30.95], [-7.91, -11.13, 27.02], [-5.19, -10.85, 27.22], [-4.87, -13.2, 48.65], [-7.67, -13.4, 48.81], [-7.91, -13.23, 46.0], [-4.6, -13.39, 45.9], [-4.74, -13.3, 42.77], [-7.81, -13.3, 42.77], [-7.81, -13.3, 39.8], [-4.74, -13.3, 39.8], [-4.74, -13.3, 36.83], [-7.81, -13.3, 36.83], [-7.81, -13.3, 33.85], [-4.74, -13.3, 33.85], [-4.59, -13.52, 31.04], [-7.95, -13.28, 30.9], [-6.22, -14.47, 25.73], [-3.02, -14.4, 25.72], [-1.8, -4.15, 48.65], [-4.59, -4.35, 48.81], [-4.83, -4.18, 46.0], [-1.53, -4.34, 45.9], [-1.67, -4.25, 42.77], [-4.74, -4.25, 42.77], [-4.74, -4.25, 39.8], [-1.67, -4.25, 39.8], [-1.67, -4.25, 36.83], [-4.74, -4.25, 36.83], [-4.74, -4.25, 33.85], [-1.67, -4.25, 33.85], [-1.76, -4.46, 31.03], [-4.51, -4.16, 30.94], [-2.91, -5.19, 27.65], [-5.66, -5.0, 27.75], [-4.87, -1.14, 48.65], [-1.52, -1.33, 48.81], [-1.76, -1.16, 46.0], [-4.6, -1.33, 45.9], [-4.74, -1.23, 42.77], [-1.67, -1.23, 42.77], [-1.67, -1.23, 39.8], [-4.74, -1.23, 39.8], [-4.74, -1.23, 36.83], [-1.67, -1.23, 36.83], [-1.67, -1.23, 33.85], [-4.74, -1.23, 33.85], [-4.43, -1.39, 31.04], [-1.66, -1.17, 30.9], [-4.72, -2.39, 26.76], [-1.99, -2.56, 26.94], [-4.87, -7.17, 48.65], [-1.52, -7.37, 48.81], [-1.76, -7.2, 46.0], [-4.6, -7.36, 45.9], [-4.74, -7.27, 42.77], [-1.67, -7.27, 42.77], [-1.67, -7.27, 39.8], [-4.74, -7.27, 39.8], [-4.74, -7.27, 36.83], [-1.67, -7.27, 36.83], [-1.67, -7.27, 33.85], [-4.74, -7.27, 33.85], [-5.22, -7.62, 30.44], [-1.71, -7.21, 31.06], [-6.02, -8.31, 27.97], [-2.58, -8.59, 27.95]], "relaxed_positions_A": [[-4.61, -14.98, 7.26], [-4.61, -13.27, 7.19], [-3.08, -2.6, 7.94], [-3.07, -12.53, 7.84], [-3.07, -0.74, 7.85], [-3.08, -10.74, 8.07], [-4.61, -9.98, 8.68], [-4.61, -5.05, 8.96], [-4.61, -8.18, 8.94], [-4.61, -3.19, 8.82], [-6.15, -15.06, 9.73], [-6.15, -7.59, 9.65], [-6.15, -5.67, 9.73], [-6.15, -13.21, 9.72], [-4.61, -2.52, 10.61], [-4.61, -12.55, 10.57], [-4.61, -0.65, 10.57], [-4.61, -10.68, 10.6], [-6.15, -10.06, 11.46], [-6.15, -5.04, 11.52], [-6.15, -8.16, 11.5], [-6.15, -3.15, 11.48], [-4.61, -15.07, 12.37], [-4.61, -7.57, 12.36], [-4.61, -5.65, 12.37], [-4.61, -13.19, 12.37], [-3.07, -2.51, 13.25], [-3.07, -12.57, 13.25], [-3.07, -0.63, 13.25], [-3.07, -10.68, 13.25], [-4.61, -10.05, 14.14], [-4.61, -5.02, 14.14], [-4.61, -8.17, 14.14], [-4.61, -3.14, 14.14], [-6.15, -15.08, 15.03], [-6.15, -7.54, 15.03], [-6.15, -5.65, 15.03], [-6.15, -13.19, 15.03], [-4.61, -2.51, 15.92], [-4.61, -12.57, 15.92], [-4.61, -0.63, 15.92], [-4.61, -10.68, 15.92], [-6.15, -10.05, 16.8], [-6.15, -5.02, 16.8], [-6.15, -8.17, 16.8], [-6.15, -3.14, 16.8], [-4.61, -15.08, 17.69], [-4.61, -7.54, 17.69], [-4.61, -5.65, 17.69], [-4.61, -13.19, 17.69], [-3.07, -2.51, 18.58], [-3.07, -12.57, 18.58], [-3.07, -0.63, 18.58], [-3.07, -10.68, 18.58], [-4.61, -10.05, 19.47], [-4.61, -5.02, 19.47], [-4.61, -8.17, 19.47], [-4.61, -3.14, 19.47], [-3.08, -0.0, 20.35], [-6.14, -7.54, 20.36], [-6.15, -5.64, 20.37], [-6.16, -13.2, 20.34], [-4.62, -2.51, 21.26], [-4.62, -12.57, 21.21], [-4.62, -0.63, 21.23], [-4.62, -10.69, 21.24], [-6.15, -10.08, 22.13], [-6.14, -5.02, 22.16], [-6.13, -8.19, 22.14], [-6.16, -3.12, 22.19], [-4.65, -15.09, 23.0], [-4.59, -7.55, 23.02], [-4.59, -5.66, 23.03], [-4.63, -13.21, 22.96], [-3.11, -2.46, 23.97], [-3.1, -12.62, 23.8], [-3.09, -0.57, 23.93], [-3.11, -10.75, 23.95], [-4.66, -10.1, 24.78], [-4.56, -5.02, 24.81], [-4.57, -8.22, 24.81], [-4.63, -3.13, 24.85], [-6.1, -7.56, 25.69], [-6.09, -5.67, 25.68], [-7.69, -14.98, 7.26], [-7.68, -13.27, 7.19], [-6.15, -2.6, 7.94], [-6.15, -12.53, 7.84], [-6.15, -0.74, 7.85], [-6.15, -10.74, 8.07], [-7.69, -9.98, 8.68], [-1.54, -5.05, 8.96], [-7.69, -8.18, 8.94], [-1.54, -3.19, 8.82], [-3.07, -15.06, 9.73], [-3.08, -7.59, 9.65], [-3.08, -5.67, 9.73], [-3.07, -13.21, 9.72], [-1.54, -2.52, 10.61], [-7.68, -12.55, 10.57], [-1.54, -0.65, 10.57], [-7.68, -10.68, 10.6], [-3.07, -10.06, 11.46], [-3.08, -5.04, 11.52], [-3.08, -8.16, 11.5], [-3.07, -3.15, 11.48], [-7.69, -15.07, 12.37], [-7.69, -7.57, 12.36], [-1.54, -5.65, 12.37], [-7.69, -13.19, 12.37], [-6.15, -2.51, 13.25], [-6.15, -12.57, 13.25], [-6.15, -0.63, 13.25], [-6.15, -10.68, 13.25], [-7.69, -10.05, 14.14], [-1.54, -5.02, 14.14], [-7.69, -8.17, 14.14], [-1.54, -3.14, 14.14], [-3.07, -15.08, 15.03], [-3.07, -7.54, 15.03], [-3.07, -5.65, 15.03], [-3.07, -13.19, 15.03], [-1.54, -2.51, 15.92], [-7.69, -12.57, 15.92], [-1.54, -0.63, 15.92], [-7.69, -10.68, 15.92], [-3.07, -10.05, 16.8], [-3.07, -5.02, 16.8], [-3.07, -8.17, 16.8], [-3.07, -3.14, 16.8], [-7.69, -15.08, 17.69], [-1.54, -7.54, 17.69], [-1.54, -5.65, 17.69], [-7.69, -13.19, 17.69], [-6.15, -2.51, 18.58], [-6.15, -12.57, 18.58], [-6.15, -0.63, 18.58], [-6.15, -10.68, 18.58], [-7.69, -10.05, 19.47], [-1.54, -5.02, 19.47], [-7.69, -8.17, 19.47], [-1.54, -3.14, 19.47], [-0.01, -0.0, 20.35], [-3.07, -7.54, 20.36], [-3.07, -5.65, 20.37], [-3.08, -13.2, 20.34], [-1.55, -2.51, 21.26], [-7.69, -12.57, 21.21], [-1.54, -0.63, 21.23], [-7.7, -10.69, 21.25], [-3.09, -10.08, 22.14], [-3.06, -5.02, 22.16], [-3.06, -8.19, 22.14], [-3.08, -3.12, 22.17], [-4.61, 0.0, 23.0], [-7.66, -7.55, 23.02], [-1.51, -5.66, 23.05], [-7.7, -13.2, 22.96], [-6.17, -2.49, 24.01], [-6.17, -12.65, 23.92], [-6.17, -0.59, 23.89], [-6.17, -10.74, 23.9], [-7.69, -10.12, 24.82], [-1.51, -5.04, 24.84], [-7.63, -8.22, 24.78], [-1.59, -3.15, 24.84], [-3.01, -7.57, 25.63], [-3.03, -5.71, 25.68], [-7.92, -10.12, 48.63], [-4.57, -10.31, 48.78], [-4.81, -10.15, 45.98], [-7.65, -10.31, 45.88], [-7.79, -10.22, 42.74], [-4.71, -10.22, 42.74], [-4.71, -10.22, 39.77], [-7.79, -10.22, 39.77], [-7.79, -10.22, 36.8], [-4.71, -10.22, 36.8], [-4.71, -10.22, 33.83], [-7.79, -10.22, 33.83], [-7.7, -10.53, 31.05], [-4.92, -10.26, 30.97], [-7.88, -11.17, 27.03], [-5.18, -10.88, 27.24], [-4.84, -13.13, 48.63], [-7.64, -13.33, 48.78], [-7.88, -13.16, 45.98], [-4.58, -13.33, 45.88], [-4.71, -13.23, 42.74], [-7.79, -13.23, 42.74], [-7.79, -13.23, 39.77], [-4.71, -13.23, 39.77], [-4.71, -13.23, 36.8], [-7.79, -13.23, 36.8], [-7.79, -13.23, 33.83], [-4.71, -13.23, 33.83], [-4.53, -13.48, 31.03], [-7.85, -13.25, 30.89], [-6.17, -14.48, 25.72], [-3.1, -14.42, 25.72], [-1.77, -4.08, 48.63], [-4.57, -4.28, 48.78], [-4.81, -4.11, 45.98], [-1.5, -4.27, 45.88], [-1.64, -4.18, 42.74], [-4.71, -4.18, 42.74], [-4.71, -4.18, 39.77], [-1.64, -4.18, 39.77], [-1.64, -4.18, 36.8], [-4.71, -4.18, 36.8], [-4.71, -4.18, 33.83], [-1.64, -4.18, 33.83], [-1.73, -4.42, 31.02], [-4.51, -4.12, 30.93], [-2.9, -5.2, 27.66], [-5.65, -4.97, 27.76], [-4.84, -1.07, 48.63], [-1.49, -1.26, 48.78], [-1.73, -1.09, 45.98], [-4.58, -1.26, 45.88], [-4.71, -1.16, 42.74], [-1.64, -1.16, 42.74], [-1.64, -1.16, 39.77], [-4.71, -1.16, 39.77], [-4.71, -1.16, 36.8], [-1.64, -1.16, 36.8], [-1.64, -1.16, 33.83], [-4.71, -1.16, 33.83], [-4.38, -1.36, 31.03], [-1.58, -1.14, 30.87], [-4.7, -2.41, 26.77], [-1.98, -2.57, 26.94], [-4.84, -7.1, 48.63], [-1.49, -7.3, 48.78], [-1.73, -7.13, 45.98], [-4.58, -7.29, 45.88], [-4.71, -7.2, 42.74], [-1.64, -7.2, 42.74], [-1.64, -7.2, 39.77], [-4.71, -7.2, 39.77], [-4.71, -7.2, 36.8], [-1.64, -7.2, 36.8], [-1.64, -7.2, 33.83], [-4.71, -7.2, 33.83], [-5.2, -7.59, 30.45], [-1.7, -7.16, 31.04], [-6.02, -8.35, 28.0], [-2.56, -8.69, 27.97]], "largest_force_eV_per_A": 0.056}, "notes_on_the_results": {"warnings": ["The slab of SiC carries a field, by which its levels are put 0.17 eV lower at the interface than in its middle. The values are less sure for that.", "Alone, the slab of SiC has states deep in its gap, as a face that isn't fully reconstructed does. Its bare levels, the dipole and the work may therefore be far from a real surface's, and so may the line-up where the crystals hardly bond.", "In the slab of GeTe, the elements' potentials have shifted from the bulk's by amounts that differ by 0.25 eV, and their mean places its edges.", "The joined cell has next to no gap in r²SCAN, so the offsets depend on how the states there are filled.", "The joined cell has rearranged, moving an atom of Ge in GeTe by 3.5 Å, and another search could end elsewhere."]}, "run_times": ["structure search with the learned potential PET-MAD and D3 (248 atoms): 899 s on 16 vCPUs (Intel Xeon).", "r²SCAN+rVV10 potentials and edges of a bulk crystal in our DFT code, 2 runs (2 to 12 atoms): 3 to 10 s each on 16 vCPUs (AMD EPYC).", "HSE06 band edges of a bulk crystal in our DFT code, 2 runs (2 to 12 atoms): 5 to 13 s each on 16 vCPUs (AMD EPYC, Intel Xeon).", "r²SCAN+rVV10 relaxation of a slab in our DFT code, 7 runs (80 to 248 atoms): 163 to 2,166 s each on 16 vCPUs (AMD EPYC).", "r²SCAN+rVV10 single point of a slab in our DFT code, 7 runs (80 to 248 atoms): 62 to 619 s each on 16 vCPUs (AMD EPYC, Intel Xeon)."]}